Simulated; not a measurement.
{"series": "Mo clusters on Ta(110)", "what_changes": "the number of atoms", "about": "These values are gathered from the members' own records, and the series may have further members that aren't given here. A pair of members is compared in the methods that have both. The methods disagree on it if two put it in opposite orders, each by more than any stated margin, and it's otherwise too close to tell if one is within that margin. Signs are counted likewise. A percentage is null where the mean size is within the margin. Agreement between methods doesn't show that they're right.", "quantities": [{"quantity": "binding of the last atom, against a lone adatom, in eV", "methods_and_checks": ["Slab DFT in our DFT code, on the lowest flat and heaped clusters that a search with learned potentials and DFT found. Each semilocal method relaxed those, and any hybrid's or VASP's values are single points. A positive binding is a gain. One that breaks or much stretches a bond of the slab counts as reacted, and is used only where no other was found, or where most clusters react. A cluster is heaped if an atom sits on top of others, or stands over 1.2 Å above one and clearly further from the slab, so an upright one counts. Any other is called flat, and can be tilted, puckered or even three-dimensional. Either may be a saddle. This method missed our own marks against measurements. In r²SCAN+rVV10, dimers' binding on metals had a median error of 47% (0.09 eV; always guessing the measured median gives 34%), too strong in 6 of 14, with the right sign in 10 of 11 changes over 0.1 eV. Lone atoms' binding, nearly all on metals, had a median error of 26% (0.53 eV; always guessing the measured median gives 15%), too strong in 21 of 26, with the right sign in 48 of 62 changes over 0.1 eV. Whether the flat cluster of six is the lower gave the observed wetting in 50 of 59 pairs, and wrongly said 'wets' in 9 and 'does not wet' in 0, while guessing that metals alone are wetted gets 50. No nitride, silica or passivated face was among these. The search can miss a form's lowest cluster, and the slab, its mesh or a sheet's cell can be too small. A search of twice the effort from another seed, on 25 random pairs whose surface mostly stays intact, ended over 0.1 eV lower for 8 of 129 structures and as much higher for 1 (by at most 1.2 eV, or 11% of that one's binding against free atoms). It found 6 forms that the first hadn't, and missed 3. With a denser mesh (and a metal one layer thicker) or a wider sheet, the binding per atom of 12 clusters of four against free atoms moved by at most 0.09 eV (2%). Heaped less flat moved by at most 0.11 eV (10% of its mean size), but for one case whose new search missed the lowest heap, by 2.0 eV."], "members": [{"member": "2 atoms", "r²SCAN+rVV10": 0.47, "RPBE": 0.44, "PBEsol": 0.56}, {"member": "3 atoms", "r²SCAN+rVV10": 0.64, "RPBE": 0.51, "PBEsol": 0.72}, {"member": "4 atoms", "r²SCAN+rVV10": 0.86, "RPBE": 0.8, "PBEsol": 1.03}, {"member": "5 atoms", "r²SCAN+rVV10": 0.53, "RPBE": 0.43, "PBEsol": 0.61}, {"member": "6 atoms", "r²SCAN+rVV10": 0.84, "RPBE": 0.76, "PBEsol": 1.0}], "agreement": {"margin": 0.05, "all methods": {"on_each_member's_sign": {"agree": 5, "disagree": 0}, "on_each_pair's_order": {"agree": 8, "disagree": 0, "too_close_to_tell": 2}}, "RPBE against r²SCAN+rVV10": {"on_each_member's_sign": {"agree": 5, "disagree": 0}, "on_each_pair's_order": {"agree": 8, "disagree": 0, "too_close_to_tell": 2}, "mean_difference": -0.08, "mean_absolute_difference_as_percent_of_the_mean_size": 12.0, "mean_absolute_difference_in_changes_between_members_as_percent_of_their_mean_size": 22.0}, "PBEsol against r²SCAN+rVV10": {"on_each_member's_sign": {"agree": 5, "disagree": 0}, "on_each_pair's_order": {"agree": 8, "disagree": 0, "too_close_to_tell": 2}, "mean_difference": 0.116, "mean_absolute_difference_as_percent_of_the_mean_size": 17.4, "mean_absolute_difference_in_changes_between_members_as_percent_of_their_mean_size": 23.9}}}, {"quantity": "energy per atom over the bulk metal, in eV", "methods_and_checks": ["Slab DFT in our DFT code, on the lowest flat and heaped clusters that a search with learned potentials and DFT found. Each semilocal method relaxed those, and any hybrid's or VASP's values are single points. A positive binding is a gain. One that breaks or much stretches a bond of the slab counts as reacted, and is used only where no other was found, or where most clusters react. A cluster is heaped if an atom sits on top of others, or stands over 1.2 Å above one and clearly further from the slab, so an upright one counts. Any other is called flat, and can be tilted, puckered or even three-dimensional. Either may be a saddle. This method missed our own marks against measurements. In r²SCAN+rVV10, dimers' binding on metals had a median error of 47% (0.09 eV; always guessing the measured median gives 34%), too strong in 6 of 14, with the right sign in 10 of 11 changes over 0.1 eV. Lone atoms' binding, nearly all on metals, had a median error of 26% (0.53 eV; always guessing the measured median gives 15%), too strong in 21 of 26, with the right sign in 48 of 62 changes over 0.1 eV. Whether the flat cluster of six is the lower gave the observed wetting in 50 of 59 pairs, and wrongly said 'wets' in 9 and 'does not wet' in 0, while guessing that metals alone are wetted gets 50. No nitride, silica or passivated face was among these. The search can miss a form's lowest cluster, and the slab, its mesh or a sheet's cell can be too small. A search of twice the effort from another seed, on 25 random pairs whose surface mostly stays intact, ended over 0.1 eV lower for 8 of 129 structures and as much higher for 1 (by at most 1.2 eV, or 11% of that one's binding against free atoms). It found 6 forms that the first hadn't, and missed 3. With a denser mesh (and a metal one layer thicker) or a wider sheet, the binding per atom of 12 clusters of four against free atoms moved by at most 0.09 eV (2%). Heaped less flat moved by at most 0.11 eV (10% of its mean size), but for one case whose new search missed the lowest heap, by 2.0 eV."], "members": [{"member": "2 atoms", "r²SCAN+rVV10": 0.9, "RPBE": 0.73, "PBEsol": 1.01}, {"member": "3 atoms", "r²SCAN+rVV10": 0.77, "RPBE": 0.63, "PBEsol": 0.86}, {"member": "4 atoms", "r²SCAN+rVV10": 0.65, "RPBE": 0.51, "PBEsol": 0.71}, {"member": "5 atoms", "r²SCAN+rVV10": 0.64, "RPBE": 0.52, "PBEsol": 0.71}, {"member": "6 atoms", "r²SCAN+rVV10": 0.58, "RPBE": 0.46, "PBEsol": 0.64}], "agreement": {"margin": 0.04, "all methods": {"on_each_member's_sign": {"agree": 5, "disagree": 0}, "on_each_pair's_order": {"agree": 9, "disagree": 0, "too_close_to_tell": 1}}, "RPBE against r²SCAN+rVV10": {"on_each_member's_sign": {"agree": 5, "disagree": 0}, "on_each_pair's_order": {"agree": 9, "disagree": 0, "too_close_to_tell": 1}, "mean_difference": -0.138, "mean_absolute_difference_as_percent_of_the_mean_size": 19.5, "mean_absolute_difference_in_changes_between_members_as_percent_of_their_mean_size": 15.6}, "PBEsol against r²SCAN+rVV10": {"on_each_member's_sign": {"agree": 5, "disagree": 0}, "on_each_pair's_order": {"agree": 9, "disagree": 0, "too_close_to_tell": 1}, "mean_difference": 0.078, "mean_absolute_difference_as_percent_of_the_mean_size": 11.0, "mean_absolute_difference_in_changes_between_members_as_percent_of_their_mean_size": 16.9}}}, {"quantity": "heaped less flat, for the whole cluster (positive if flat is lower), in eV", "methods_and_checks": ["Slab DFT in our DFT code, on the lowest flat and heaped clusters that a search with learned potentials and DFT found. Each semilocal method relaxed those, and any hybrid's or VASP's values are single points. A positive binding is a gain. One that breaks or much stretches a bond of the slab counts as reacted, and is used only where no other was found, or where most clusters react. A cluster is heaped if an atom sits on top of others, or stands over 1.2 Å above one and clearly further from the slab, so an upright one counts. Any other is called flat, and can be tilted, puckered or even three-dimensional. Either may be a saddle. This method missed our own marks against measurements. In r²SCAN+rVV10, dimers' binding on metals had a median error of 47% (0.09 eV; always guessing the measured median gives 34%), too strong in 6 of 14, with the right sign in 10 of 11 changes over 0.1 eV. Lone atoms' binding, nearly all on metals, had a median error of 26% (0.53 eV; always guessing the measured median gives 15%), too strong in 21 of 26, with the right sign in 48 of 62 changes over 0.1 eV. Whether the flat cluster of six is the lower gave the observed wetting in 50 of 59 pairs, and wrongly said 'wets' in 9 and 'does not wet' in 0, while guessing that metals alone are wetted gets 50. No nitride, silica or passivated face was among these. The search can miss a form's lowest cluster, and the slab, its mesh or a sheet's cell can be too small. A search of twice the effort from another seed, on 25 random pairs whose surface mostly stays intact, ended over 0.1 eV lower for 8 of 129 structures and as much higher for 1 (by at most 1.2 eV, or 11% of that one's binding against free atoms). It found 6 forms that the first hadn't, and missed 3. With a denser mesh (and a metal one layer thicker) or a wider sheet, the binding per atom of 12 clusters of four against free atoms moved by at most 0.09 eV (2%). Heaped less flat moved by at most 0.11 eV (10% of its mean size), but for one case whose new search missed the lowest heap, by 2.0 eV."], "members": [{"member": "4 atoms", "r²SCAN+rVV10": 2.14, "RPBE": 1.88, "PBEsol": 2.04}, {"member": "5 atoms", "r²SCAN+rVV10": 1.2, "RPBE": 1.13, "PBEsol": 1.19}, {"member": "6 atoms", "r²SCAN+rVV10": 1.54, "RPBE": 1.5, "PBEsol": 1.6}], "agreement": {"margin": 0.05, "all methods": {"on_each_member's_sign": {"agree": 3, "disagree": 0}, "on_each_pair's_order": {"agree": 3, "disagree": 0}}, "RPBE against r²SCAN+rVV10": {"on_each_member's_sign": {"agree": 3, "disagree": 0}, "on_each_pair's_order": {"agree": 3, "disagree": 0}, "mean_difference": -0.123, "mean_absolute_difference_as_percent_of_the_mean_size": 7.6, "mean_absolute_difference_in_changes_between_members_as_percent_of_their_mean_size": 23.4}, "PBEsol against r²SCAN+rVV10": {"on_each_member's_sign": {"agree": 3, "disagree": 0}, "on_each_pair's_order": {"agree": 3, "disagree": 0}, "mean_difference": -0.0167, "mean_absolute_difference_as_percent_of_the_mean_size": 3.5, "mean_absolute_difference_in_changes_between_members_as_percent_of_their_mean_size": 17.0}}}]}